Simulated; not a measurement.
{"formula": "Fr2RbYF6", "space_group": "Fm-3m", "property": "orbital make-up of the electronic states", "method": {"name": "r²SCAN, with Löwdin's projections of the states", "program": "our DFT code", "known_error": "In our tests on 61 crystals, our DFT code and VASP agreed within 0.05 eV on a centre and 1 point on a share nine times in ten, but another choice of orbitals often changes a share by 10 to 60% of itself, and typically moves a centre by 0.1 eV, or by 0.3 for an early metal's d and 0.7 for a metal's p."}, "notes": ["Our DFT code projects the states on free atoms' orbitals, made orthogonal by Löwdin's method, and our own script averages over energy, so counts and shares are approximate.", "A shell's centre is the mean energy of the middle 80% of its filled states, over all its element's atoms, and its marks are the means around their 10% and 90% points. Its count includes its share of the bonds, so a formally empty shell has one too.", "What a shell has below the lowest energy that is counted, as in the 2s bands of N, O and F, is left out, so its count can be short.", "Energies are from the valence-band top, and states are counted down to −12 eV, or −17 for Rb 4p. A shell may have gaps between its marks, so its centre is a mean and needn't be a level. Weight in a distant band can pull a mark far out, and the centre too.", "The shares of the highest filled and the lowest empty state are means over any states that are degenerate with them. Those within 0.3 eV can differ, since a flatter band nearby can outweigh that state.", "The d shell of Y is wide enough to take in part of the neighbours' states, so its weight in the filled states can be too high.", "These states are calculated without spin–orbit coupling, which would split Rb 4p.", "The remaining notes are on the crystal's structure and ground state.", "Nearly all the compounds of Fr from which the hull is built are copies of like elements' compounds, so a missing competing phase is likelier than usual.", "The gap of a halide in r²SCAN is typically 25 to 35% too narrow, by our tests."], "caution": "Some of these results are doubtful; see the notes after them.", "structure": {"cell": {"a": 9.707}, "sites": [["Fr", "8c", 0.25, 0.25, 0.25], ["Rb", "4a", 0, 0, 0], ["Y", "4b", 0.5, 0.5, 0.5], ["F", "24e", 0.2767, 0, 0]], "relaxed_in": "r²SCAN", "starting_structure": "a guess, made by putting other elements into another crystal's structure, with its cell estimated from like compounds, by learned potentials and a fit to DFT's volumes"}, "values": {"filled_shells": {"Rb 4p": {"electrons_per_atom": 6.0, "centre_eV": -6.28, "lower_mark_eV": -6.3, "upper_mark_eV": -5.6}, "Y 4d": {"electrons_per_atom": 1.0, "centre_eV": -1.13, "lower_mark_eV": -2.7, "upper_mark_eV": -0.8}, "F 2p": {"electrons_per_atom": 5.7, "centre_eV": -0.49, "lower_mark_eV": -1.2, "upper_mark_eV": -0.1}}, "shares_within_0.3_eV_of_the_valence_band_top_percent": {"F 2p": 96, "the rest": 3}, "shares_within_0.3_eV_of_the_conduction_band_bottom_percent": {"F 2p": 1, "the rest": 99}, "shares_of_the_highest_filled_state_percent": {"F 2p": 95, "the rest": 5}, "shares_of_the_lowest_empty_state_percent": {"the rest": 100}}, "ground_state": {"method": "r²SCAN", "program": "our DFT code", "energy_above_hull_meV_per_atom": 0, "magnetic_order": "none"}, "notes_on_the_results": {"notes": ["The highest energy at which Rb 4p holds most of the states is −6.23 eV, and the next band begins 2.25 eV above that.", "The rest of the states lies in shells that aren't named, such as most elements' outer s, or in no orbital, as between the atoms. At the conduction-band bottom it is so large that the named shells are a poor description. Most metals' empty p shells aren't projected on, so their neighbours' counts and shares take in part of that weight."]}, "run_times": {"this_property": ["Our DFT code, r²SCAN single point with density of states (10 atoms, 5×5×5 k-mesh, 10×10×10 k-mesh for the density of states): 12 s on 16 vCPUs (Intel Xeon)."]}}